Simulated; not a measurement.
{"property": "energy of slip along a plane", "host": "InN", "host_structure": "wurtzite", "slip": "slip by 1/3[1 -1 0 0] on (0 0 0 1), in the glide set", "condition": "−2% of biaxial strain", "series": ["The slip by 1/3[1 -1 0 0] on (0 0 0 1), in the glide set in wurtzite InN, by biaxial strain"], "definition": "It's the generalised stacking-fault energy: the excess over the perfect crystal, for each unit of area, as the crystal above a plane slips on that below. Its highest value is the unstable fault energy, and isn't a dislocation's Peierls barrier. On the straight path the atoms and the cell relax only along the normal. No atom relaxes along the vector, and the plane keeps its smallest cell, so a lower route may exist. Where the plane has unlike gaps between its layers of atoms, the curve is for one of them, which the structure shows. The strain lies in the fault's plane, and the crystal is free along the normal.", "method": "r²SCAN, with plane waves and PAW, in a leaning periodic cell of 16 atoms with no vacuum, and one slip plane in its 23 Å. The learned potential PET-MAD mapped 77 shifts, up to 0.7 Å to either side of the straight path, in the unstrained neutral crystal. It found no route over 4% lower, and r²SCAN's top fell by under 2% when it was shaken and freed sideways. The plane waves faded out smoothly about a cutoff of 510 eV, with Gaussian smearing of 0.05 eV, and energies are taken to zero width. It was relaxed on 8×8×1 k-points, and its energy is on 13×13×1. The DFT code's search for lower electronic states ran on each final structure, and included magnetic ones. HSE06, PBEsol and LDA repeated the highest points and the end as single points on r²SCAN's structures, at 480, 480 and 480 eV. The structures were scaled by 0.998 for PBEsol and 0.988 for LDA, which brings the pure host to that functional's own volume. HSE06 took the coarser mesh, and its energies add r²SCAN's change from that to the finer one. There is no spin–orbit coupling, and no vibration or temperature. Neighbours are listed out to 2.64 Å, or to 1.22 times the nearest one's distance if that is more.", "known_errors": "The energy of slip hasn't been checked against measurements. Cells half as long again moved six curves' tops by 0.3% on average. A search on a wider grid, with about four times the points, found no lower unbroken path for any of 20 curves drawn at random. The effect of strain or of carriers hasn't been checked against measurements.", "geometry_r2SCAN": {"vector_in_the_printed_cells_ang": [0.0, 2.007, 0.0], "its_length_ang": 2.007, "gap_between_the_atomic_planes_ang": 0.747}, "straight_path": {"highest_energy_mJ_per_m2": {"r2SCAN": 1559, "HSE06": 1577, "PBEsol": 1493, "LDA": 1587}, "agreement": "The methods agree on the sign. They span 94, or 6% of their mean size.", "its_share_of_the_vector": 0.5, "steepest_slope_r2SCAN_GPa": 24.93, "curve_r2SCAN": {"share_of_the_vector": [0.1, 0.2, 0.3, 0.4, 0.5, 0.6, 0.7, 0.8, 0.9, 1.0], "energy_mJ_per_m2": [258, 742, 1178, 1460, 1559, 1473, 1205, 785, 315, 66.8], "restoring_stress_GPa": [21.71, 24.33, 18.33, 9.59, 0.33, -8.91, -17.6, -23.58, -21.1, 0.0], "expansion_along_the_normal_ang": [0.04, 0.11, 0.18, 0.22, 0.24, 0.23, 0.19, 0.13, 0.06, 0.02], "gap_on_the_mesh_eV": [0.68, 0.51, 0.38, 0.3, 0.27, 0.3, 0.36, 0.47, 0.61, 0.69], "shortest_distance_across_the_plane_ang": ["N–In 2.07", "N–In 2.03", "N–In 2.01", "N–In 2.01", "N–In 2.00", "N–In 2.01", "N–In 2.02", "N–In 2.03", "N–In 2.07", "N–In 2.14"]}, "at_the_highest_point_r2SCAN": {"on_the_coarser_mesh_mJ_per_m2": 1560, "nearest_inequivalent_atoms": [{"element": "N", "height_ang": -3.38, "neighbours_ang": "4 In at 2.147", "bader_charge_e": -1.55}, {"element": "In", "height_ang": -2.62, "neighbours_ang": "1 N at 2.119, 3 N at 2.147", "bader_charge_e": 1.58}, {"element": "N", "height_ang": -0.5, "neighbours_ang": "2 In at 2.004, 1 In at 2.119", "bader_charge_e": -1.52}, {"element": "In", "height_ang": 0.5, "neighbours_ang": "2 N at 2.004, 1 N at 2.151", "bader_charge_e": 1.48}, {"element": "N", "height_ang": 2.65, "neighbours_ang": "4 In at 2.148", "bader_charge_e": -1.55}, {"element": "In", "height_ang": 3.41, "neighbours_ang": "4 N at 2.147", "bader_charge_e": 1.55}], "cell_ang": [[3.477, 0.0, 0.0], [1.738, 3.011, 0.0], [0.0, 1.004, 23.487]], "atoms_ang": ["In 1.738 1.004 0.342", "N 1.738 1.004 2.491", "In 3.477 2.007 3.251", "N 3.477 2.007 5.400", "In 1.738 1.004 6.161", "N 1.738 1.004 8.309", "In 3.477 2.007 9.070", "N 3.477 2.007 11.189", "In 1.738 2.007 12.186", "N 1.738 2.007 14.337", "In 3.477 3.011 15.100", "N 3.477 3.011 17.249", "In 1.738 2.007 18.010", "N 1.738 2.007 20.159", "In 3.477 3.011 20.919", "N 3.477 3.011 23.069"]}}, "energy_at_the_straight_path's_end_mJ_per_m2": {"r2SCAN": 66.8, "HSE06": 80.4, "PBEsol": 54.5, "LDA": 55.4}, "perfect_crystal_r2SCAN": {"space_group": "P6_3mc (186)", "unstrained_cell_to_which_the_indices_refer": {"a_ang": 3.548, "b_ang": 3.548, "c_ang": 5.722, "alpha": 90.0, "beta": 90.0, "gamma": 120.0}, "bulk_modulus_at_fixed_shape_and_sites_GPa": 140, "unstrained_gap_eV": 0.08, "stress_xx_yy_zz_GPa_tension_positive": [-5.5, -5.5, 0.0], "atoms": [{"element": "In", "neighbours_ang": "3 N at 2.142, 1 N at 2.159", "bader_charge_e": 1.56}, {"element": "N", "neighbours_ang": "3 In at 2.142, 1 In at 2.159", "bader_charge_e": -1.56}]}, "run_times": ["r²SCAN relaxation of the perfect crystal, in the DFT code (4 atoms): 14 s on 8 vCPUs (AMD EPYC).", "a search of paths of slip on the learned potential PET-MAD (8 atoms): 15 s on 16 vCPUs (AMD EPYC).", "r²SCAN single points of the perfect crystal, in the DFT code (16 atoms): 132 s on 8 vCPUs (Intel Xeon).", "r²SCAN relaxations and single points along a slip, in the DFT code, 2 runs (16 atoms): 170 to 358 s each on 16 vCPUs (AMD EPYC, Intel Xeon).", "HSE06 single points on r²SCAN's structures, in the DFT code (16 atoms): 342 s on 16 vCPUs (AMD EPYC).", "PBEsol search for the perfect crystal's volume, in the DFT code (4 atoms): 5 s on 8 vCPUs (AMD EPYC).", "PBEsol single points on r²SCAN's structures, in the DFT code (16 atoms): 77 s on 16 vCPUs (Intel Xeon).", "LDA search for the perfect crystal's volume, in the DFT code (4 atoms): 6 s on 8 vCPUs (AMD EPYC).", "LDA single points on r²SCAN's structures, in the DFT code (16 atoms): 77 s on 16 vCPUs (AMD EPYC 9755)."]}